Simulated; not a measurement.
{"property": "nucleation of a metal on a surface: a small cluster, flat against heaped", "metal": "Ti", "atoms": 4, "substrate": "Pt(111)", "series": ["Ti clusters on Pt(111), by the number of atoms", "Clusters of 4 atoms on Pt(111), by the metal", "Clusters of 4 Ti atoms, by the substrate"], "slab": "The slab was cut from the bulk crystal, and its lowest 32 atoms are held. Its cell has 64 atoms.", "method": "Plane-wave PAW DFT, with a dipole correction, a 3×3 k-mesh and 0.15 eV of Gaussian smearing, from which the energies are extrapolated to none. r²SCAN+rVV10 (cutoff 570 eV) chose the structures. RPBE (420 eV) and PBEsol (420 eV) relaxed those again wherever they give a value, with no wider search. Each of these has its own lattice constant. In the DFT code each final energy had a search for lower electronic states with collinear spins, which doesn't try every magnetic order. There is no spin–orbit, zero-point or thermal term, and no vibrations were calculated. The free atom is in each method's lowest state, which needn't be the real atom's.", "search": "The learned potentials PET-MAD-S v1.6.0 and PET-OMat-S v1.0.0 (with D3) relaxed 240 random, grown and altered starts, and any that split or came within 4.3 Å of its periodic image was dropped. r²SCAN+rVV10 at 450 eV on a 2×2 k-mesh shifted off Γ began to relax 6 of their low structures, and went on with 4, of which 1 had the full settings. A potential also chose some of the relaxations' steps, but every structure here ends on DFT's own forces (at most 0.06 eV/Å, or 0.08 in the other relaxed methods).", "definitions": "A cluster is heaped if an atom sits on top of others, or stands over 1.2 Å above one and clearly further from the slab, so an upright one counts. Any other is called flat, and can be tilted, puckered or even three-dimensional. Either may be a saddle. One under which a bond of the slab has parted counts apart, as reacted. Reactions, alloying and defects weren't searched for. But for their difference, the energies are of the lower of flat and heaped, and a positive binding is a gain.", "known_errors": "This method missed our own marks against measurements. In r²SCAN+rVV10, dimers' binding on metals had a median error of 47% (0.09 eV; always guessing the measured median gives 34%), too strong in 6 of 14, with the right sign in 10 of 11 changes over 0.1 eV. Lone atoms' binding, nearly all on metals, had a median error of 26% (0.53 eV; always guessing the measured median gives 15%), too strong in 21 of 26, with the right sign in 48 of 62 changes over 0.1 eV. Whether the flat cluster of six is the lower gave the observed wetting in 50 of 59 pairs, and wrongly said 'wets' in 9 and 'does not wet' in 0, while guessing that metals alone are wetted gets 50. No nitride, silica or passivated face was among these. A search of twice the effort from another seed, on 25 random pairs of this sort, ended over 0.1 eV lower for 8 of 129 structures and as much higher for 1 (by at most 1.2 eV, or 11% of that one's binding against free atoms). It found 6 forms that the first hadn't, and missed 3. With a denser mesh (and a metal one layer thicker) or a wider sheet, the binding per atom of 12 clusters of four against free atoms moved by at most 0.09 eV (2%). Heaped less flat moved by at most 0.11 eV (10% of its mean size), but for one case whose new search missed the lowest heap, by 2.0 eV.", "doubts": ["Some of these results are doubtful; see the notes after them."], "forms_not_found": {"flat": "Of the flat structures that r²SCAN+rVV10 followed, 3 fell apart."}, "structures_in_r²SCAN+rVV10": {"surface_cell_ang": [[11.1, 0.0], [5.55, 9.62]], "heaped": {"shape": "three-dimensional", "raised_atoms": 1, "distances_between_neighbours_ang": [2.69, 2.69, 2.7, 2.97, 2.98, 2.98], "each_atom's_nearest_in_the_slab_ang": ["Pt 2.43, Pt 2.47, Pt 2.47", "Pt 4.21", "Pt 2.43, Pt 2.47, Pt 2.47", "Pt 2.43, Pt 2.47, Pt 2.47"], "heights_over_the_clean_slab's_highest_atom_but_H_ang": [1.9, 3.97, 1.9, 1.9], "largest_move_of_a_slab_atom_but_H_ang": 0.14, "bader_charge_e": 3.25, "atoms'_Hirshfeld_moments_muB": [0.6, 2.2, 0.6, 0.6], "moment_of_the_cell_muB": 4.3, "work_function_eV": 3.79, "binding_within_the_cluster_lifted_off_and_frozen_eV": 6.07, "binding_of_that_frozen_cluster_to_the_slab_eV": 14.96, "distance_to_its_periodic_image_ang": 8.1, "atoms_from_its_middle_ang": ["Ti -1.49 0.86 -0.52", "Ti -0.01 -0.01 1.55", "Ti 0.00 -1.72 -0.52", "Ti 1.49 0.86 -0.52"], "nearest_slab_atoms_ang": ["Pt 2.88 1.66 -2.34", "Pt -2.87 1.66 -2.35", "Pt 0.00 -3.32 -2.35", "Pt 0.00 1.69 -2.31", "Pt 1.46 -0.84 -2.31", "Pt -1.46 -0.84 -2.31"]}}, "lone_adatom": {"binding_against_the_free_atom_eV": {"r²SCAN+rVV10": 6.65, "RPBE": 6.32, "PBEsol": 7.36}, "in_r²SCAN+rVV10": {"each_atom's_nearest_in_the_slab_ang": ["Pt 2.33, Pt 2.33, Pt 2.33"], "heights_over_the_clean_slab's_highest_atom_but_H_ang": [1.64], "largest_move_of_a_slab_atom_but_H_ang": 0.16, "bader_charge_e": 1.46, "atoms'_Hirshfeld_moments_muB": [0.0], "moment_of_the_cell_muB": 0.0, "work_function_eV": 4.6}}, "free_atom's_unpaired_electrons": {"r²SCAN+rVV10": 4.0, "RPBE": 3.7, "PBEsol": 4.0}, "bulk_metal_cohesive_energy_eV": {"r²SCAN+rVV10": 4.88, "RPBE": 4.81, "PBEsol": 5.82}, "clean_slab_in_r²SCAN+rVV10": {"work_function_eV": 5.83}, "other_runs": "Those of the lone adatom, the clean slab and the other references are in this pair's record of two atoms, and each smaller cluster's in its own.", "notes_on_the_results": {"doubts": ["With 4 Ti, a flat structure that was about 2.4 eV lower on the rough settings didn't keep that form as it was relaxed further. So the heaped one that is left lies high, and the energies that would rest on it are left out.", "With 4 Ti a learned potential gave a lower structure that came too near its periodic image, such as an endless chain, so a larger cell may hold a lower and longer shape.", "With 3 Ti a reacted structure lies lower in r²SCAN+rVV10, so the intact ones that the energies use are only metastable.", "The program questioned the state or energy of the lone adatom in r²SCAN+rVV10 (unconfirmed_nonmagnetic_state) and the clean slab in r²SCAN+rVV10 (unconfirmed_nonmagnetic_state)."]}, "run_times": ["search for a cluster's structures on the learned potential PET-MAD-S v1.6.0 (68 atoms): 865 s on 8 vCPUs (AMD EPYC).", "search for a cluster's structures on the learned potential PET-OMat-S v1.0.0 (68 atoms): 693 s on 8 vCPUs (AMD EPYC).", "r²SCAN+rVV10 points of a first look at a cluster (first steps chosen on PET-MAD-S v1.6.0, corrected to them), in the DFT code, 3 runs (68 atoms): 703 to 1,148 s each on 8 vCPUs (AMD EPYC 9755, Intel Xeon).", "r²SCAN+rVV10 points of a first look at a cluster (first steps chosen on PET-OMat-S v1.0.0, corrected to them), in the DFT code, 3 runs (68 atoms): 574 to 1,254 s each on 8 vCPUs (AMD EPYC 9755, Intel Xeon).", "r²SCAN+rVV10 points that relax a cluster (first steps chosen on PET-OMat-S v1.0.0, corrected to them), in the DFT code, 3 runs (68 atoms): 912 to 4,290 s each on 8 vCPUs (AMD EPYC 9755, Intel Xeon).", "r²SCAN+rVV10 points that relax a cluster, with the search for lower states (first steps chosen on PET-OMat-S v1.0.0, corrected to them), in the DFT code (68 atoms): 6,307 s on 16 vCPUs (Intel Xeon).", "RPBE points that relax a cluster, with the search for lower states (first steps chosen on PET-OMat-S v1.0.0, corrected to them), in the DFT code (68 atoms): 1,174 s on 16 vCPUs (Intel Xeon).", "PBEsol points that relax a cluster, with the search for lower states (first steps chosen on PET-OMat-S v1.0.0, corrected to them), in the DFT code (68 atoms): 640 s on 16 vCPUs (AMD EPYC).", "r²SCAN+rVV10 single points of a cluster lifted off its slab, with the search for lower states, in the DFT code (4 atoms): 501 s on 8 vCPUs (AMD EPYC)."]}